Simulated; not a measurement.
{"material": "I4₁/a SrMoO₄(112) on Immm Rb₂PtS₂(001)", "family": "junctions of semiconductors and insulators", "design": {"substrate": "Rb2PtS2", "film": "SrMoO4", "fit": 1}, "method": "One abrupt interface between two stoichiometric slabs in vacuum, at 0 K, with the film strained to the substrate. Indices are on the axes of each space group's standard setting. Each crystal was relaxed beforehand in r²SCAN+rVV10 in VASP. The learned potential PET-MAD ranked its faces and endings, and with D3 chose the arrangement, and but for magnetic metals and some other magnets set the film's thinning and inner displacements and each slab's far face, which DFT holds as they are. r²SCAN+rVV10 in our DFT code (PAW, 480 eV, dipole correction) relaxed up to 6 Å on each side of the interface, and the same atoms of each slab alone, for up to three pairs of endings. The values are those of the pair with the highest work of separation less the cost of its two cuts, which is the potential's less what the bare slabs gain in DFT. Band edges are those of the unstrained bulk crystals in HSE06, plus any spin–orbit shift from r²SCAN in VASP, lined up by the atoms' potentials in each slab's middle, and followed to the interface along any field there.", "check_against_measurements": {"summary": "The valence offsets were compared with published measurements on 103 pairs, whatever face was measured, and the conduction offsets on 40, many of them derived from measured gaps. They were 0.91 and 0.93 eV off (root mean square). Half of the valence offsets were within 0.38 eV, but 19 missed by over 1 eV, and the worst by 3.9 eV. Sorted afterwards, those with a face that is said to be made neutral by a partly filled plane, or with a warning of a field, did no better than predicting no change, and those with a gap of over 6 eV were about 1.2 eV off. The work and the dipole are unchecked. About a fifth of the library was added after this comparison: most of its magnets, ordered alloys and semimetals, every crystal of over 24 atoms, and those with Pr, Nd or a noble gas.", "properties": {"valence offset": {"bar": "missed, with a mean error in a change of 0.92 eV, against a bar of 0.35 and 1.76 for predicting no change", "least_change_taken_as_resolved": "0.95 eV"}, "conduction offset": {"bar": "missed, with a mean error in a change of 0.70 eV, against a bar of 0.35 and 1.42 for predicting no change", "least_change_taken_as_resolved": "0.95 eV"}}}, "known_limit": "Our DFT code often warns that a k-mesh, which is shifted off Γ, lacks the crystal's symmetry. For 107 bulk crystals with that warning, the HSE06 gaps were within 0.1 eV of VASP's. Its effect on the slabs is untested.", "warnings": ["Nothing tests how far the two crystals would react in time, or whether this interface could be grown. Other faces, endings or oxygen contents can give very different values."], "caution": "Some of these results are doubtful; see the notes after them.", "substrate": {"formula": "Rb2PtS2", "space_group": "Immm", "lattice_lengths_A": [3.641, 7.262, 9.792], "face": "(001)", "cells_in_the_ending": 1, "outer_planes_before_relaxing": "Rb, PtS₂ at 1.9 Å", "on_the_relaxed_bare_face": "each element's outermost atom lies at a depth of 0.0 Å for Rb, 1.7 Å for Pt and 1.7 Å for S", "hse06_gap_eV": 2.41, "r2scan_rvv10_gap_without_spin_orbit_coupling_eV": 1.5, "spin_orbit_coupling_included": true, "bare_ionisation_energy_eV": 2.22, "bare_electron_affinity_eV": -0.19}, "film": {"formula": "SrMoO4", "space_group": "I4_1/a", "lattice_lengths_A": [5.392, 5.392, 11.893], "face": "(112)", "cells_in_the_ending": 1, "outer_planes_before_relaxing": "O, O₂ at 1.0 Å, Sr₂Mo₂O at 1.7 Å, O at 2.0 Å (the cut goes through a plane of O₂, and leaves it partly filled, with O)", "on_the_relaxed_bare_face": "each element's outermost atom lies at a depth of 0.0 Å for O, 1.6 Å for Mo and 1.8 Å for Sr", "note": "The lattice lengths are the unstrained crystal's, and the bare levels the strained film's.", "hse06_gap_eV": 5.18, "r2scan_rvv10_gap_without_spin_orbit_coupling_eV": 4.1, "spin_orbit_coupling_included": true, "bare_ionisation_energy_eV": 8.38, "bare_electron_affinity_eV": 3.2}, "fit": "1 cell of SrMoO₄(112) on 2 of Rb₂PtS₂(001), with [11-1] along [010], in 52.9 Å² and 122 atoms; the film is strained by +2.8% and −4.5% in the plane and +1.0% along its normal", "values": {"valence_offset_eV": -4.38, "conduction_offset_eV": -1.61, "work_of_separation_J_per_m2": 0.34, "shortest_distance_across_A": 2.92, "interface_dipole_eV": 1.78, "alignment": "staggered (type II), with the lower conduction edge in SrMoO₄ and the higher valence edge in Rb₂PtS₂"}, "standard_errors": {}, "definitions": {"valence_offset_eV": "The film's valence edge less the substrate's.", "conduction_offset_eV": "The film's conduction edge less the substrate's.", "work_of_separation_J_per_m2": "The energy to part the interface into two relaxed slabs, with the film still strained.", "shortest_distance_across_A": "The shortest distance between an atom of the substrate and one of the film.", "interface_dipole_eV": "How far joining raises the film's levels against the substrate's, from where a common vacuum level puts them."}, "search": ["the learned potential PET-MAD, with D3's dispersion, relaxed 32 placings, and has a work of separation of 0.60 J/m² for this one", "Rb₂PtS₂ ends, before relaxing and in one cell of its face, in Rb, PtS₂ at 1.9 Å", "SrMoO₄ ends, before relaxing and in one cell of its face, in O, O₂ at 1.0 Å, Sr₂Mo₂O at 1.7 Å, O at 2.0 Å (the cut goes through a plane of O₂, and leaves it partly filled, with O)"], "other_endings": [], "bonding": "shortest distance across 2.92 Å (O–Rb, the film's atom first); contacts within 1.17 times their covalent radii and 0.7 Å of both atoms' shortest: O–Rb 11.3 per nm² at 2.92–3.30 Å", "structure": {"cell_A": [[0.0, 7.262, 0.0], [-7.283, 0.0, 0.0], [0.0, 0.0, 57.6]], "symbols": "Rb Pt S S Rb Rb Pt S S Rb Rb Pt S S Rb Rb Pt S S Rb Rb Pt S S Rb Rb Pt S S Rb Rb Pt S S Rb Rb Pt S S Rb Rb Pt S S Rb Rb Pt S S Rb O O O O Sr Sr Mo Mo O O O O O O O O Sr Sr Mo Mo O O O O O O O O Sr Sr Mo Mo O O O O O O O O Sr Sr Mo Mo O O O O O O O O Sr Sr Mo Mo O O O O O O O O Sr Sr Mo Mo O O O O", "substrate_atoms": 50, "positions_from_the_learned_potential_A": [[-1.82, 3.63, 6.6], [-1.83, 0.0, 8.26], [-3.65, 1.52, 8.26], [-3.65, 5.74, 8.26], [-1.83, 3.63, 10.22], [-3.64, 7.26, 11.3], [-3.64, 3.63, 13.19], [-1.82, 5.16, 13.19], [-1.82, 2.1, 13.19], [-3.64, 0.0, 15.07], [-1.82, 3.63, 16.21], [-1.82, 0.0, 18.09], [-3.64, 1.53, 18.09], [-3.64, 5.74, 18.09], [-1.82, 3.63, 19.97], [-3.64, 0.0, 21.11], [-3.64, 3.63, 22.99], [-1.82, 5.16, 22.99], [-1.82, 2.1, 22.99], [-3.64, 0.0, 24.94], [-1.81, 3.64, 26.06], [-1.8, 0.0, 27.89], [-3.62, 1.53, 27.93], [-3.62, 5.75, 27.97], [-1.73, 3.65, 29.77], [-5.46, 3.63, 6.6], [-5.47, 0.0, 8.26], [-0.0, 1.52, 8.26], [-0.01, 5.74, 8.26], [-5.47, 3.63, 10.22], [-7.28, 7.26, 11.3], [0.0, 3.63, 13.19], [-5.46, 5.16, 13.19], [-5.46, 2.1, 13.19], [0.0, 0.0, 15.07], [-5.46, 3.63, 16.21], [-5.46, 0.0, 18.09], [0.0, 1.53, 18.09], [0.0, 5.74, 18.09], [-5.46, 3.63, 19.97], [0.0, 0.0, 21.11], [0.0, 3.63, 22.99], [-5.46, 5.16, 22.99], [-5.46, 2.1, 22.99], [-7.28, 7.25, 24.88], [-5.43, 3.64, 26.05], [-5.45, 0.01, 27.89], [-7.27, 1.52, 27.78], [-7.26, 5.75, 27.86], [-5.52, 3.6, 29.77], [-4.38, 2.56, 51.0], [-4.31, 6.47, 50.24], [-2.38, 4.38, 49.97], [-1.51, 7.07, 49.67], [-1.27, 2.32, 49.22], [-6.52, 6.11, 49.23], [-4.84, 2.37, 49.37], [-2.88, 5.96, 49.37], [-6.3, 1.33, 49.31], [-5.32, 3.97, 48.7], [-3.46, 1.69, 48.45], [-0.72, 4.53, 47.8], [-3.3, 5.93, 47.63], [-0.79, 1.44, 46.93], [-6.23, 6.53, 46.77], [-5.3, 1.92, 46.27], [-4.85, 4.47, 46.13], [-3.06, 0.8, 46.09], [-1.22, 4.5, 46.1], [-6.67, 0.83, 46.05], [-2.61, 3.42, 45.94], [-1.57, 6.09, 45.38], [-7.13, 3.84, 45.22], [-4.51, 6.61, 44.59], [-7.06, 0.78, 44.32], [-4.44, 3.55, 43.7], [-2.7, 1.32, 43.53], [-1.66, 4.0, 43.05], [-1.24, 6.57, 42.84], [-6.69, 2.93, 42.83], [-4.89, 6.59, 42.85], [-3.04, 2.92, 42.82], [-6.27, 5.51, 42.63], [-5.23, 0.92, 42.14], [-3.49, 5.95, 41.98], [-0.87, 1.46, 41.35], [-3.42, 2.9, 41.08], [-0.8, 5.66, 40.45], [-6.34, 3.44, 40.29], [-5.3, 6.11, 39.8], [-4.88, 1.43, 39.6], [-3.05, 5.04, 39.59], [-1.24, 1.44, 39.61], [-6.68, 5.03, 39.58], [-2.63, 0.36, 39.39], [-1.59, 3.03, 38.9], [-7.13, 0.81, 38.73], [-4.51, 3.58, 38.1], [-7.06, 5.01, 37.84], [-4.51, 0.54, 37.2], [-2.72, 5.56, 37.01], [-1.74, 0.97, 36.41], [-1.25, 3.56, 36.39], [-6.79, 7.15, 36.37], [-4.94, 3.57, 36.4], [-3.13, 7.14, 36.32], [-6.29, 2.47, 36.13], [-5.38, 5.14, 35.66], [-3.54, 3.0, 35.48], [-0.96, 5.65, 34.68], [-3.61, 7.1, 34.61], [-0.82, 2.71, 33.94], [-6.29, 0.42, 33.61], [-5.29, 3.04, 32.94], [-5.08, 5.52, 33.26], [-3.06, 1.98, 33.33], [-1.4, 5.66, 32.96], [-6.77, 2.02, 32.98], [-2.79, 4.56, 32.6], [-1.9, 7.26, 32.43], [-7.27, 5.13, 32.03], [-0.02, 1.93, 31.34]], "relaxed_positions_A": [[-1.82, 3.63, 6.6], [-1.83, 0.0, 8.26], [-3.65, 1.52, 8.26], [-3.65, 5.74, 8.26], [-1.83, 3.63, 10.22], [-3.64, 7.26, 11.3], [-3.64, 3.63, 13.19], [-1.82, 5.16, 13.19], [-1.82, 2.1, 13.19], [-3.64, 0.0, 15.07], [-1.82, 3.63, 16.21], [-1.82, 0.0, 18.09], [-3.64, 1.53, 18.09], [-3.64, 5.74, 18.09], [-1.82, 3.63, 19.97], [-3.64, 0.0, 21.11], [-3.64, 3.63, 22.99], [-1.82, 5.16, 22.99], [-1.82, 2.1, 22.99], [-3.64, 0.01, 24.95], [-1.83, 3.65, 26.01], [-1.82, 0.01, 27.95], [-3.63, 1.53, 28.04], [-3.65, 5.76, 28.05], [-1.73, 3.68, 29.69], [-5.46, 3.63, 6.6], [-5.47, 0.0, 8.26], [-0.0, 1.52, 8.26], [-0.01, 5.74, 8.26], [-5.47, 3.63, 10.22], [-7.28, 7.26, 11.3], [0.0, 3.63, 13.19], [-5.46, 5.16, 13.19], [-5.46, 2.1, 13.19], [0.0, 0.0, 15.07], [-5.46, 3.63, 16.21], [-5.46, 0.0, 18.09], [0.0, 1.53, 18.09], [0.0, 5.74, 18.09], [-5.46, 3.63, 19.97], [0.0, 0.0, 21.11], [0.0, 3.63, 22.99], [-5.46, 5.16, 22.99], [-5.46, 2.1, 22.99], [-7.28, 7.26, 24.87], [-5.44, 3.64, 26.0], [-5.46, 0.02, 27.95], [-7.28, 1.52, 27.8], [-7.27, 5.76, 27.87], [-5.56, 3.58, 29.68], [-4.37, 2.54, 50.93], [-4.29, 6.46, 50.18], [-2.36, 4.37, 49.9], [-1.49, 7.05, 49.6], [-1.25, 2.3, 49.15], [-6.51, 6.1, 49.16], [-4.82, 2.36, 49.31], [-2.86, 5.94, 49.31], [-6.28, 1.31, 49.24], [-5.3, 3.95, 48.63], [-3.45, 1.67, 48.38], [-0.7, 4.51, 47.74], [-3.28, 5.92, 47.56], [-0.77, 1.43, 46.86], [-6.22, 6.51, 46.7], [-5.28, 1.9, 46.2], [-4.83, 4.46, 46.06], [-3.04, 0.79, 46.02], [-1.2, 4.49, 46.03], [-6.65, 0.81, 45.98], [-2.59, 3.4, 45.87], [-1.55, 6.08, 45.32], [-7.11, 3.82, 45.15], [-4.49, 6.59, 44.52], [-7.05, 0.77, 44.25], [-4.42, 3.53, 43.63], [-2.68, 1.31, 43.46], [-1.64, 3.98, 42.98], [-1.22, 6.56, 42.77], [-6.67, 2.91, 42.76], [-4.87, 6.57, 42.78], [-3.02, 2.9, 42.75], [-6.25, 5.49, 42.56], [-5.21, 0.9, 42.07], [-3.47, 5.94, 41.91], [-0.85, 1.45, 41.28], [-3.4, 2.88, 41.01], [-0.78, 5.65, 40.39], [-6.32, 3.43, 40.22], [-5.28, 6.1, 39.73], [-4.86, 1.41, 39.53], [-3.03, 5.03, 39.52], [-1.23, 1.43, 39.54], [-6.67, 5.02, 39.51], [-2.61, 0.35, 39.32], [-1.57, 3.02, 38.83], [-7.11, 0.79, 38.67], [-4.49, 3.56, 38.04], [-7.05, 5.0, 37.77], [-4.5, 0.52, 37.16], [-2.72, 5.54, 36.98], [-1.72, 0.95, 36.42], [-1.26, 3.55, 36.3], [-6.75, 7.16, 36.24], [-4.93, 3.57, 36.32], [-3.12, 7.13, 36.28], [-6.29, 2.46, 36.07], [-5.36, 5.13, 35.56], [-3.53, 2.96, 35.4], [-0.97, 5.65, 34.7], [-3.6, 7.1, 34.56], [-0.85, 2.7, 33.93], [-6.29, 0.43, 33.58], [-5.31, 3.05, 32.93], [-5.05, 5.55, 33.14], [-3.08, 2.0, 33.2], [-1.39, 5.65, 32.97], [-6.79, 2.03, 32.96], [-2.78, 4.55, 32.6], [-1.85, 7.25, 32.44], [-7.27, 5.11, 32.05], [-0.06, 1.94, 31.34]], "largest_force_eV_per_A": 0.055}, "notes_on_the_results": {"warnings": ["The slab of Rb₂PtS₂ carries a field, by which its levels are put 0.14 eV higher at the interface than in its middle. The values are less sure for that.", "SrMoO₄'s bare levels, and so the dipole, are those of its partly filled plane, and may be far from a real surface's. So may the line-up, where the crystals hardly bond."]}, "run_times": ["structure search with the learned potential PET-MAD and D3 (122 atoms): 276 s on 16 vCPUs (AMD EPYC).", "r²SCAN+rVV10 potentials and edges of a bulk crystal in our DFT code, 2 runs (5 to 12 atoms): 10 to 21 s each on 16 vCPUs (Intel Xeon).", "HSE06 band edges of a bulk crystal in our DFT code, 2 runs (5 to 12 atoms): 11 to 13 s each on 16 vCPUs (AMD EPYC).", "r²SCAN+rVV10 relaxation of a slab in our DFT code, 3 runs (50 to 122 atoms): 33 to 323 s each on 16 vCPUs (Intel Xeon).", "r²SCAN+rVV10 single point of a slab in our DFT code, 3 runs (50 to 122 atoms): 50 to 1,229 s each on 16 vCPUs (Intel Xeon)."]}